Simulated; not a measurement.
{"film": "amorphous In–W–Zn oxide (In:W:Zn = 3:1:2)", "defect": "an oxygen vacancy", "series": "Oxygen vacancies in amorphous In–W–Zn oxide (In:W:Zn = 3:1:2), from site to site", "method": "Plane-wave PAW DFT in our DFT code, at the one k-point (¼, ¼, ¼) and at the film's own fixed lattice. r²SCAN found the structures, with the middle of a smooth cutoff at 330 eV in the searches and then at 540 eV. HSE06, DD-PBE0 and HISS are single points at those structures, at 510 eV. DD-PBE0 has 1/ε∞ = 0.254 of exact exchange, by the film's calculated ε∞, and HISS is a double range-separated hybrid. An even number of electrons was relaxed without spin, and then tested for a lower magnetic state in r²SCAN, but in the hybrids' single points only at saddles with a narrow gap, and where W has about a fifth or more of r²SCAN's highest filled level. \"HSE06, relaxed\" is no single point, but has each structure converged again in HSE06. At each charge DFT relaxed starting structures about the site, and for a full shell that stayed there a learned potential proposed more. The lowest form at the site was taken, which needn't be the lowest in the cell. Where hops were searched, it then settled, step by step, into any lower minimum that it reaches with its electrons kept, either over less than 0.2 eV or, if that minimum is no hop away, by a way no higher than its lowest hop. Values are for the settled form unless they say otherwise. No search was made for single electrons on one or two W ions, which r²SCAN may not hold. A vacancy lies at that O site of the perfect film which is left over when all O are matched to those by the least movement, so it can move while trapped electrons stay on some of the same metals. An ionised one often settles at another site, and its main level then includes that move. Annealing, which wasn't done, would let an ionised one find lower sites and the glass close up further about it, and so raise its levels. Where no other start held two electrons, some moved metals or an O by 1 to 3 Å to make room for them, and how fast such a form arises is unknown. A hop moves an O or H by over 1.5 Å to another site, or changes what an H is bonded to. It keeps any trapped electrons at every minimum and saddle on its way, and in r²SCAN has a barrier back of at least 0.15 eV. Its barrier is r²SCAN's highest saddle over the start, with no zero-point energy or correction for images. Where it has several, those within 0.1 eV of that one were tested too, and some lower ones, as where its prefactor is large. Its rate adds the waiting time over any of them that lengthens the wait by a quarter or more in some method. An untested one may still be the slowest. A rate is along that one way, and counts no time in any minimum but the start. A hop's end may fall further. A single hop may be undone, so these aren't the activation energies of diffusion. Climbing-image nudged elastic bands (NEBs) ran towards the likeliest neighbouring minima. A saddle was sought at each hump, and any that converged was relaxed down both sides, until saddles, or NEBs with no hump, joined the two ends, or a few rounds had run. The lowest hops found are given, with each sort of end in turn. Rates are from harmonic transition-state theory with quantum modes and no thermal expansion, times Skodje and Truhlar's tunnelling factor for a parabolic barrier. A prefactor is one saddle's rate divided by exp(−barrier/kT), so it includes the zero-point energy, which the barrier leaves out. Every method's rate has r²SCAN's prefactor, in which any other mode within 15 cm⁻¹ of zero counts as 15. The modes are the whole cell's, at the lower cutoff. Structures and charges are r²SCAN's. A metal counts as bonded to O and to H within 2.65 and 2.45 Å for In, 2.55 and 2.25 Å for W and 2.5 and 2.25 Å for Zn. A bond to O is broken or made if it passes that by 0.15 Å on both sides. Coordinates are in Å from the O, the vacant site, the H or the middle of two H.", "film's_making": "The film is modelled by 6 cubic and periodic cells of 155 atoms, with no surface and no hydrogen of their own. They're fully oxidised (In at +3, W at +6, Zn at +2), so no cation dopes them, and they have no carriers. A learned potential cooled each from a melt, at 30 K/ps from 1,900 to 700 K, at no pressure. Its cations began mixed at random, and cells so small can't show whether they would separate. r²SCAN relaxed the cells to zero pressure, though a cube keeps a shear stress, mostly of 1 to 2 GPa, and aged them: it put a vacancy (neutral, and +2) or a proton at each O, or a hydride beside each metal atom, relaxed, undid that and relaxed again, and kept forms that were over 0.04 eV lower with no O–O or metal–metal bond. A wider search can still find lower ones. A sputtered or ALD film isn't made so, and its structure may differ.", "known_errors": "A random sample of defects was repeated, across some tens of amorphous oxides of In or Sn with various other cations. At the same structures, 55 r²SCAN barriers differed in VASP by 0.04 eV (root mean square; 5% of their mean). Against the RPA at the same structures, 227 barriers differed by 14% of their mean in r²SCAN, 8% in HSE06, 7% in DD-PBE0 and 18% in HISS (root mean squares). On average r²SCAN's were 7% lower, and HISS's 7% higher. The following tests are of the same methods in amorphous In–Ga–Zn oxides, and not in this film. At 34 sites r²SCAN's search was repeated with twice the effort and another seed. Of their 50 lowest barriers, 37 stayed within 0.05 eV. The rest moved by a median of 24%, and three several-fold, mostly as the defect began in another form. At the full cutoff and with opposite finite differences, 12 hops' r²SCAN prefactors moved by 0.08 of a decade (root mean square; 20%), but the harmonic approximation itself wasn't tested. Converged again in cells eight times as large, in r²SCAN at the lower cutoff, 61 barriers moved by 0.10 eV (root mean square; 12% of their mean), and most where the defect rearranges the film widely. Nine more had saddles whose filled level lay over r²SCAN's conduction edge or within 0.3 eV of it, and at least four of those ionised. Even with their electrons kept at the defect, the nine fell by 25% on average (17% in HSE06 at those structures), and two by over 75%. ", "lab_check": "Nothing that this method gives for defects in this film has been checked against measurements. Against six measured amorphous oxides with Sn or Mg, HSE06's gaps were on average 31% too narrow, and HISS's and DD-PBE0's 12 and 15% off (root mean squares). What follows is of the same method in oxides of In, Ga and Zn alone. We found no measured barrier or rate that is known to be this defect's, so these values are unchecked. Models of films' anneals and transistors' drift that were built on like calculations have missed their tests against measurements.", "cell": {"atoms": "In30 W10 Zn20 O95", "side_Å": 12.64, "film's_density_g/cm³": 6.67}, "site": "cell 2, site 154 (In3), an O that was chosen at random, apart from its cell's others, but its defect then led to a lower form of the cell, in which it needn't be a typical one", "charges": [{"charge": "+2", "start": {"vacant_O_site_in_the_perfect_film": {"its_metals_(and_how_many_O_each_has)": "In at 2.09 Å (5 O), In at 2.10 Å (5 O), In at 2.20 Å (6 O)", "Bader_charge_e": -1.27, "electron's_potential_energy_over_the_mean_at_O_eV": 0.69}}, "search": "14 relaxations at neighbouring places, 17 NEBs and 22 saddles", "hops": [{"hop": "the vacancy moves", "saddles_on_the_way": 1, "film's_change": {"furthest_move": "O by 2.03 Å", "move_over_0.5_Å": "5 O, 1 In and 1 Zn", "bonds_broken": "4 In–O and 1 Zn–O", "bonds_made": "2 In–O and 2 Zn–O"}, "saddle": {"its_unstable_mode_moves_most": "O", "moving_O's_metals": "Zn at 1.93 Å (4 O), In at 2.04 Å (4 O), In at 2.04 Å (6 O)", "atoms_within_3.5_Å_of_the_moving_O_xyz": "O 0.00 0.00 0.00; Zn -1.35 1.23 -0.64; In -0.02 -1.92 -0.68; In 1.34 1.40 0.63; O -1.92 -1.24 -1.36; O 2.74 -0.20 0.07; O -0.30 2.82 0.19; O -2.37 0.06 1.88; O 0.75 0.78 2.90; In -0.91 -0.44 3.17; O 1.44 -2.17 -2.09; O -1.10 2.07 -2.42", "imaginary_wavenumber_cm⁻¹": 56}, "end": {"metals_about_the_emptied_site": "In3Zn"}, "end_over_the_start_eV": {"r²SCAN": -0.07, "HSE06": -0.04, "DD-PBE0": -0.04, "HISS": 0.06, "HSE06, relaxed": -0.04}, "barrier_eV": {"r²SCAN": 0.25, "HSE06": 0.2, "DD-PBE0": 0.2, "HISS": 0.16, "HSE06, relaxed": 0.21}, "barrier's_range_across_methods": {"eV": 0.09, "percent_of_their_mean": 43}, "zero-point_change_eV": -0.01, "rates": {"100 °C": {"prefactor_THz": 5.5, "log10_of_the_rate_per_second": {"r²SCAN": 9.4, "HSE06": 10.1, "DD-PBE0": 10.0, "HISS": 10.5, "HSE06, relaxed": 10.0}, "range_in_decades": 1.2}, "250 °C": {"prefactor_THz": 5.5, "log10_of_the_rate_per_second": {"r²SCAN": 10.3, "HSE06": 10.9, "DD-PBE0": 10.8, "HISS": 11.2, "HSE06, relaxed": 10.8}, "range_in_decades": 0.8}, "400 °C": {"prefactor_THz": 5.5, "log10_of_the_rate_per_second": {"r²SCAN": 10.9, "HSE06": 11.3, "DD-PBE0": 11.2, "HISS": 11.5, "HSE06, relaxed": 11.2}, "range_in_decades": 0.7}}}, {"hop": "the vacancy moves", "saddles_on_the_way": 1, "film's_change": {"furthest_move": "O by 1.59 Å", "move_over_0.5_Å": "3 O and 1 In", "bonds_broken": "3 In–O and 1 Zn–O", "bonds_made": "1 In–O and 2 Zn–O"}, "saddle": {"its_unstable_mode_moves_most": "O", "moving_O's_metals": "In at 2.01 Å (4 O), In at 2.23 Å (6 O), Zn at 2.49 Å (5 O)", "atoms_within_3.5_Å_of_the_moving_O_xyz": "O 0.00 0.00 0.00; In 0.75 -0.22 1.86; In -1.83 -0.38 -1.22; Zn 0.27 1.64 -1.86; O -1.59 1.72 -1.39; O -0.32 -0.88 -2.67; In 1.57 -1.40 -1.93; In -1.59 2.40 0.58; O 1.96 0.67 -2.14; O 2.43 1.05 1.49; O -1.81 -2.48 -0.78; O -3.13 -0.80 0.57; O -1.59 -1.57 2.42; In 2.94 1.78 -0.65", "imaginary_wavenumber_cm⁻¹": 156}, "end": {"metals_about_the_emptied_site": "In3Zn"}, "end_over_the_start_eV": {"r²SCAN": 0.13, "HSE06": 0.11, "DD-PBE0": 0.11, "HISS": 0.09, "HSE06, relaxed": 0.11}, "barrier_eV": {"r²SCAN": 0.53, "HSE06": 0.58, "DD-PBE0": 0.59, "HISS": 0.68, "HSE06, relaxed": 0.58}, "barrier's_range_across_methods": {"eV": 0.15, "percent_of_their_mean": 25}, "zero-point_change_eV": -0.03, "rates": {"100 °C": {"prefactor_THz": 7.8, "log10_of_the_rate_per_second": {"r²SCAN": 5.8, "HSE06": 5.0, "DD-PBE0": 4.9, "HISS": 3.8, "HSE06, relaxed": 5.0}, "range_in_decades": 2.0}, "250 °C": {"prefactor_THz": 7.1, "log10_of_the_rate_per_second": {"r²SCAN": 7.8, "HSE06": 7.2, "DD-PBE0": 7.2, "HISS": 6.3, "HSE06, relaxed": 7.2}, "range_in_decades": 1.4}, "400 °C": {"prefactor_THz": 6.8, "log10_of_the_rate_per_second": {"r²SCAN": 8.9, "HSE06": 8.5, "DD-PBE0": 8.4, "HISS": 7.8, "HSE06, relaxed": 8.5}, "range_in_decades": 1.1}}}, {"hop": "the vacancy moves", "saddles_on_the_way": 1, "film's_change": {"furthest_move": "O by 2.29 Å", "move_over_0.5_Å": "4 O, 1 Zn and 1 In", "bonds_broken": "3 In–O, 1 W–O and 2 Zn–O", "bonds_made": "3 In–O and 2 Zn–O"}, "saddle": {"its_unstable_mode_moves_most": "O", "moving_O's_metals": "Zn at 2.02 Å (5 O), In at 2.04 Å (5 O), In at 2.09 Å (6 O)", "atoms_within_3.5_Å_of_the_moving_O_xyz": "O 0.00 0.00 0.00; Zn 0.14 1.89 -0.72; In 1.50 -1.08 -0.87; In -2.06 0.14 0.33; O 2.07 1.05 -1.21; O -1.73 2.20 -0.11; O -1.88 -2.00 0.63; O -1.29 0.98 2.46; In 0.50 0.36 3.16; Zn -0.97 -2.98 -0.84; O 0.95 -3.11 -0.28; O 0.64 -1.78 -2.82", "imaginary_wavenumber_cm⁻¹": 67}, "end": {"metals_about_the_emptied_site": "In2WZn"}, "end_over_the_start_eV": {"r²SCAN": 0.51, "HSE06": 0.56, "DD-PBE0": 0.57, "HISS": 0.68, "HSE06, relaxed": 0.58}, "barrier_eV": {"r²SCAN": 0.89, "HSE06": 0.91, "DD-PBE0": 0.91, "HISS": 1.03, "HSE06, relaxed": 0.93}, "barrier's_range_across_methods": {"eV": 0.14, "percent_of_their_mean": 15}, "zero-point_change_eV": 0.01, "rates": {"100 °C": {"prefactor_THz": 9.1, "log10_of_the_rate_per_second": {"r²SCAN": 1.0, "HSE06": 0.7, "DD-PBE0": 0.6, "HISS": -0.9, "HSE06, relaxed": 0.5}, "range_in_decades": 1.9}, "250 °C": {"prefactor_THz": 11.0, "log10_of_the_rate_per_second": {"r²SCAN": 4.5, "HSE06": 4.2, "DD-PBE0": 4.2, "HISS": 3.1, "HSE06, relaxed": 4.1}, "range_in_decades": 1.3}, "400 °C": {"prefactor_THz": 11.0, "log10_of_the_rate_per_second": {"r²SCAN": 6.4, "HSE06": 6.2, "DD-PBE0": 6.2, "HISS": 5.4, "HSE06, relaxed": 6.1}, "range_in_decades": 1.0}}}]}, {"charge": "0", "start": {"vacant_O_site_in_the_perfect_film": {"its_metals_(and_how_many_O_each_has)": "In at 2.09 Å (5 O), In at 2.10 Å (5 O), In at 2.20 Å (6 O)", "Bader_charge_e": -1.27, "electron's_potential_energy_over_the_mean_at_O_eV": 0.69}, "trapped_electrons": {"of_the_highest_filled_level": "In with 3 O has 21% (and gains 0.71 e), In with 4 O has 16% (and gains 0.48 e)", "closest_of_those_metals": "In–In at 2.86 Å, against 3.90 in the perfect film"}}, "search": "15 relaxations at neighbouring places, 20 NEBs and 17 saddles", "ionising": "It can give electrons to the conduction band. In r²SCAN the lowest such way found has its top 0.51 eV over the start. That is only an upper bound, and has no rate, since the band lies well over its true edge at this k-point. That way is lower than any hop that was found at this charge, so in r²SCAN it would probably ionise first.", "hops": [{"hop": "the vacancy moves", "saddles_on_the_way": 2, "film's_change": {"furthest_move": "O by 1.87 Å", "move_over_0.5_Å": "2 O, 1 Zn and 1 In", "bonds_broken": "1 In–O and 3 Zn–O", "bonds_made": "3 In–O and 2 Zn–O"}, "saddle": {"its_unstable_mode_moves_most": "O", "moving_O's_metals": "In at 2.03 Å (4 O), In at 2.25 Å (6 O), Zn at 2.46 Å (5 O)", "atoms_within_3.5_Å_of_the_moving_O_xyz": "O 0.00 0.00 0.00; In 0.71 -0.33 1.88; In -1.81 -0.47 -1.24; Zn 0.29 1.54 -1.90; In -1.45 2.17 0.61; O -1.58 1.63 -1.50; In 1.60 -1.49 -1.72; O -0.26 -0.98 -2.67; O 2.00 0.60 -2.18; O 2.44 0.94 1.53; O -1.76 -2.57 -0.78; O -3.11 -0.93 0.57; O -1.54 -1.66 2.41; In 2.94 1.67 -0.64", "imaginary_wavenumber_cm⁻¹": 249}, "end": {"trapped_electrons": {"of_the_highest_filled_level": "In with 4 O has 27% (and gains 0.77 e), In with 4 O has 11% (and gains 0.30 e)", "closest_of_those_metals": "In–In at 3.08 Å, against 3.62 in the perfect film"}, "metals_about_the_emptied_site": "In3Zn"}, "end_over_the_start_eV": {"r²SCAN": -0.1, "HSE06": -0.13, "DD-PBE0": -0.12, "HISS": -0.12, "HSE06, relaxed": -0.13}, "barrier_eV": {"r²SCAN": 0.78, "HSE06": 1.01, "DD-PBE0": 1.12, "HISS": 1.43, "HSE06, relaxed": 1.01}, "barrier's_range_across_methods": {"eV": 0.65, "percent_of_their_mean": 61}, "zero-point_change_eV": -0.06, "rates": {"100 °C": {"prefactor_THz": 59.0, "log10_of_the_rate_per_second": {"DD-PBE0": -1.3}}, "250 °C": {"prefactor_THz": 49.0, "log10_of_the_rate_per_second": {"DD-PBE0": 2.9}}, "400 °C": {"prefactor_THz": 45.0, "log10_of_the_rate_per_second": {"DD-PBE0": 5.3}}}, "notes": ["At the saddle, in r²SCAN, HSE06, HISS and relaxed HSE06, the highest filled level lies over the conduction edge or within 0.3 eV of it, so in a larger cell the band may take its electrons.", "At the saddle, in HISS, two electrons are unpaired, though the structure was found without spin.", "At the saddle, the program warns of gap_may_close in HSE06, DD-PBE0 and relaxed HSE06."]}], "notes": ["The search went on past any minimum in which its electrons stayed on the same two metals, or in the same lone pair of a Sn, Sb or Ge, and counted that as its own site."]}], "note_on_the_runs": "A run of rough relaxations has up to four, with the time of all and the steps of the longest.", "run_times": ["rough r²SCAN relaxations of a search, in our DFT code, 15 runs (154 atoms): 61 to 2,168 s each on 4 vCPUs (AMD EPYC, AMD EPYC 9755, Intel Xeon).", "rough r²SCAN bands, with their saddles and descents, in our DFT code, 81 runs (154 atoms): 154 to 4,494 s each on 4 vCPUs (AMD EPYC, AMD EPYC 9755, Intel Xeon).", "r²SCAN saddle search and single point, in our DFT code, 5 runs (154 atoms): 263 to 831 s each on 8 vCPUs (AMD EPYC, Intel Xeon).", "single points in HSE06, DD-PBE0, HISS, with the search for lower states, in our DFT code, 8 runs (154 atoms): 45 to 177 s each on one H100.", "HSE06 saddle search and single point, in our DFT code, 4 runs (154 atoms): 35 to 63 s each on one H100.", "r²SCAN relaxation and single point, in our DFT code, 5 runs (154 atoms): 218 to 514 s each on 8 vCPUs (AMD EPYC, Intel Xeon).", "HSE06 relaxation and single point, in our DFT code, 4 runs (154 atoms): 24 to 28 s each on one H100.", "the whole cell's rough r²SCAN force constants, by finite differences, in our DFT code, 6 runs (154 atoms): 155 to 206 s each on one H100."]}